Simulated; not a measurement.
{"material": "SiO₂ on 4H-SiC(0001)", "what": "A dielectric film's permittivity, and the inverse capacitance of its ideal interface, calculated in r²SCAN+rVV10", "check_against_measurements": "Neither the interface capacitance nor the permittivity was checked against measurements on such a channel. On six capacitors the same method's interface capacitance failed its check, doing worse than guessing. So it is only this model interface's, and shouldn't be taken for a real device's.", "starting_cell": "The slab has 24 Å of 4H-SiC(0001), at r²SCAN's lattice constant (a = 3.077 Å), under 14 Å of SiO₂. This is its Si face, with no excess carbon. Its top bilayer is turned against the next, so the outer C plane is on a hexagonal site. The oxide strains that face, and stretches some Si–C bonds to 1.95 Å, against 1.89 in the crystal. The oxide is one small network of SiO₄ tetrahedra, of about 2.3 g/cm³ on average, which stands in for the glass but repeats with the cell. The middle of its widest cage is about 3.1 Å from the nearest atom. No bond dangles, and hydrogen closes both outer faces. The cell has seven Si atoms that bond both to O and to the semiconductor. They lie in one plane, and each has one O neighbour. It is from 192 networks that were annealed by switching bonds under a model of springs. Of the denser ones, the learned potential PET-MAD picked and annealed four of low energy, and r²SCAN's energies chose among those. A real interface has many local structures, and this is only one. It was relaxed in r²SCAN with its top free. Two dozen coolings of 3 ps with PET-MAD, which began at 700 to 1900 K, reached no lower structure (by more than 0.015 eV, once r²SCAN had relaxed the nearest). Those r²SCAN runs were in the DFT code. The runs that made it aren't among those below.", "relaxation": "r²SCAN+rVV10 in the DFT code relaxed that cell again, to 0.01 eV/Å, on r²SCAN's lattice, at which it leaves the channel in slight tension (about 0.6% in Ge), with no spin and with only its lowest 3 Å held. No atom moved more than 0.29 Å. It wasn't searched for unstable modes.", "warnings": ["The channel is only about 2 to 3 nm thick, so it is a quantum well and not a wafer's inversion layer. The inverse capacitance includes the carriers' depth in it, and so depends on its thickness, on their sign and density, and on whether the interface holds them. In many such cells they spread through the whole well.", "The k-mesh is too coarse to resolve the subbands away from Γ, or any other valleys, and there is no spin–orbit coupling. Neither effect was tested.", "So small a cell of a glass gives only rough values."], "definitions": "The permittivity is along the film's normal. For a film of thickness t, 1/C per area is t/(ε ε₀) plus this one interface's inverse capacitance, and a capacitor's other interface adds its own. t counts from an arbitrary plane between the two sides, at the height 31.69 Å in the structure below, and each Å by which that plane is moved into the film adds 11.29/ε m²/F. A negative value only means that the film acts thinner than t. The added oxide thickness is the same quantity in Å of SiO₂. The channel's quantum capacitance is left out, and is a further term in series, which can be far larger.", "with_relaxed_ions": {"method": "r²SCAN+rVV10, on 4×4 k-points with 0.026 eV of Fermi–Dirac smearing. A charged sheet over the film draws in 3×10¹² holes per cm², and the values come from a straight line through the potential's change in the film. The ions relax in its field, at 0 K, with the film free along its normal and in shear but clamped in its plane. Constant forces cancel those that the first relaxation left.", "program": "The DFT code (PAW, 500 eV)", "known_error": "The inverse capacitance depends on the model by several m²/F. Two of CaF₂ on Si(111), with 20 and 30 Å of Si, differ by 3.2. Four of SiO₂ on Si(001), with different bonding, were nearly 5 apart in a trial, which missed our bar of 2.9. The permittivity's error is unknown here. In thicker, unstrained crystalline films on metals it was a median of 4% from measurements, but four of five above 30 were 18 to 110% too high.", "warnings": ["Some of these results are doubtful; see the notes after them."], "why_null": "This polar slab has a field of its own, stronger than the gate's. That holds the holes against the interface, which lowers the inverse capacitance.", "errors_from_the_lines_bend_and_any_leak_alone": {"permittivity": 0.06, "inverse_capacitance_m2_per_F": 0.3}, "static_permittivity": 3.93, "inverse_interface_capacitance_m2_per_F": null, "added_oxide_thickness_A": null, "notes_on_the_results": {"warnings": ["The gate stack's results may be inaccurate because the permittivity varies by 1.5% near the middle of the film. Use a thicker film of one material."]}}, "with_frozen_ions": {"method": "r²SCAN+rVV10, on 4×4 k-points with 0.026 eV of Fermi–Dirac smearing. A charged sheet over the film draws in 3×10¹² holes per cm², and the values come from a straight line through the potential's change in the film. The ions are frozen.", "program": "The DFT code (PAW, 500 eV)", "known_error": "The inverse capacitance depends on the model by several m²/F. Two of CaF₂ on Si(111), with 20 and 30 Å of Si, differ by 3.2. Four of SiO₂ on Si(001), with different bonding, were nearly 5 apart in a trial, which missed our bar of 2.9. The permittivity's error is unknown here. In thicker, unstrained crystalline films on metals it was 5% too high on average.", "warnings": ["Some of these results are doubtful; see the notes after them."], "why_null": "This polar slab has a field of its own, stronger than the gate's. That holds the holes against the interface, which lowers the inverse capacitance.", "errors_from_the_lines_bend_and_any_leak_alone": {"permittivity": 0.04, "inverse_capacitance_m2_per_F": 0.8}, "electronic_permittivity": 2.21, "inverse_interface_capacitance_m2_per_F": null, "added_oxide_thickness_A": null, "notes_on_the_results": {"warnings": ["The gate stack's results may be inaccurate because the permittivity varies by 2.0% near the middle of the film. Use a thicker film of one material."]}}, "structure": {"about": "As relaxed above.", "cell_in_the_plane_A": [[8.142, 0.0], [-4.071, 7.051]], "symbols": "Si Si Si Si Si Si Si C C C C C C C Si Si Si Si Si Si Si C C C C C C C Si Si Si Si Si Si Si C C C C C C C Si Si Si Si Si Si Si C C C C C C C Si Si Si Si Si Si Si C C C C C C C Si Si Si Si Si Si Si C C C C C C C Si Si Si Si Si Si Si C C C C C C C Si Si Si Si Si Si Si C C C C C C C Si Si Si Si Si Si Si C C C C C C C Si Si Si Si Si Si Si C C C C C C C H H H H H H H Si Si Si Si Si Si Si Si Si Si Si Si Si Si Si Si Si Si Si H H H O O O O O O O O O O O O O O O O O O O O O O O O O O O O O O O O O O O O O O O O", "positions_A": "6.97 1.35 30.83; 3.50 5.39 30.79; 4.04 2.39 30.93; 0.64 6.32 30.99; 1.13 3.31 30.79; 1.73 0.35 30.84; -1.75 4.39 30.93; 4.67 4.03 30.26; 5.21 0.99 30.36; 1.74 5.00 30.23; -1.14 6.06 30.34; 2.34 2.01 30.21; -0.63 3.04 30.22; 4.07 7.06 30.19; 4.66 4.03 28.37; 5.22 1.00 28.41; 1.74 5.03 28.35; -1.15 6.05 28.40; 2.33 2.01 28.34; -0.60 3.03 28.35; 4.07 7.06 28.33; 6.96 1.34 27.73; 3.49 5.37 27.72; 4.08 2.35 27.74; 0.58 6.38 27.75; 1.15 3.35 27.72; 1.75 0.33 27.72; -1.75 4.38 27.73; 6.97 1.34 25.85; 3.49 5.37 25.84; 4.08 2.35 25.85; 0.58 6.38 25.86; 1.16 3.36 25.84; 1.75 0.33 25.84; -1.75 4.38 25.85; 2.32 6.71 25.22; 5.82 2.69 25.22; 2.91 3.69 25.22; 3.49 0.67 25.22; 0.00 4.71 25.22; 0.58 1.67 25.22; -2.91 5.71 25.21; 2.32 6.72 23.33; 5.81 2.69 23.33; 2.91 3.69 23.33; 3.49 0.67 23.33; 0.00 4.70 23.33; 0.58 1.68 23.33; -2.91 5.71 23.33; 6.98 1.34 22.70; 3.49 5.37 22.70; 4.07 2.35 22.70; 0.58 6.38 22.69; 1.16 3.36 22.70; 1.74 0.34 22.70; -1.75 4.37 22.69; 6.98 1.34 20.81; 3.49 5.37 20.81; 4.07 2.35 20.81; 0.58 6.38 20.81; 1.16 3.36 20.81; 1.74 0.34 20.81; -1.75 4.37 20.81; 4.65 4.03 20.19; 5.23 1.01 20.19; 1.74 5.04 20.19; -1.16 6.04 20.19; 2.32 2.02 20.19; -0.58 3.02 20.19; 4.07 7.05 20.19; 4.65 4.03 18.30; 5.23 1.01 18.30; 1.74 5.04 18.30; -1.16 6.04 18.30; 2.32 2.02 18.30; -0.58 3.02 18.30; 4.07 7.05 18.30; 6.98 1.34 17.66; 3.49 5.37 17.66; 4.07 2.35 17.66; 0.58 6.38 17.66; 1.16 3.36 17.66; 1.74 0.34 17.66; -1.75 4.37 17.66; 6.98 1.34 15.78; 3.49 5.37 15.78; 4.07 2.35 15.78; 0.58 6.38 15.78; 1.16 3.36 15.78; 1.74 0.34 15.78; -1.75 4.37 15.78; 2.33 6.72 15.15; 5.81 2.69 15.15; 2.91 3.69 15.15; 3.49 0.67 15.15; 0.00 4.70 15.15; 0.58 1.68 15.15; -2.91 5.71 15.15; 2.33 6.72 13.26; 5.82 2.69 13.26; 2.91 3.69 13.26; 3.49 0.67 13.26; 0.00 4.70 13.26; 0.58 1.68 13.26; -2.91 5.71 13.26; 6.98 1.34 12.63; 3.49 5.37 12.63; 4.07 2.35 12.63; 0.58 6.38 12.63; 1.16 3.36 12.63; 1.74 0.34 12.63; -1.75 4.37 12.63; 6.98 1.34 10.75; 3.49 5.37 10.75; 4.07 2.35 10.75; 0.58 6.38 10.75; 1.16 3.36 10.75; 1.74 0.34 10.75; -1.75 4.37 10.75; 4.65 4.03 10.12; 5.23 1.01 10.12; 1.74 5.04 10.12; -1.16 6.04 10.12; 2.33 2.01 10.12; -0.58 3.02 10.12; 4.07 7.05 10.12; 4.65 4.03 8.23; 5.23 1.01 8.23; 1.74 5.04 8.23; -1.16 6.04 8.23; 2.33 2.01 8.23; -0.58 3.02 8.23; 0.00 0.00 8.23; 6.98 1.34 7.60; 3.49 5.37 7.60; 4.07 2.35 7.60; 0.58 6.38 7.60; 1.16 3.36 7.60; 1.74 0.34 7.60; -1.74 4.37 7.60; 6.98 1.34 6.50; 3.49 5.37 6.50; 4.07 2.35 6.50; 0.58 6.38 6.50; 1.16 3.36 6.50; 1.74 0.34 6.50; -1.74 4.37 6.50; 2.61 0.74 38.57; -1.92 4.71 34.16; -1.14 3.22 40.52; 5.22 0.78 39.94; 1.15 5.12 44.59; -2.99 6.78 42.97; 3.07 0.28 35.61; 4.15 5.11 45.35; 0.95 3.20 38.41; 5.32 2.28 44.98; 4.20 0.34 42.89; -0.09 2.59 43.43; 6.08 0.14 35.95; -0.46 2.54 35.64; 2.68 5.69 38.51; 2.24 5.52 33.47; -2.88 5.69 40.22; 0.51 1.64 33.06; 3.62 3.06 34.06; 4.71 5.96 46.40; 0.04 5.40 45.52; 5.59 1.31 46.04; -1.69 6.48 39.48; 4.15 1.18 38.78; -1.75 4.52 32.56; 0.97 3.06 32.40; -1.38 6.84 42.97; 4.54 0.79 41.39; -0.10 3.84 39.44; 3.93 2.53 32.55; 2.61 6.59 34.60; 0.91 6.03 32.62; -2.30 4.30 40.81; 1.54 0.53 32.47; 0.24 2.75 37.05; 2.28 0.47 37.01; -1.43 2.76 44.30; 4.70 5.54 43.89; 0.47 1.08 43.58; 2.06 4.29 38.03; 3.48 5.47 32.41; -3.50 6.55 41.45; -0.37 2.90 41.88; 0.46 6.76 36.02; 4.58 3.57 45.62; -1.79 6.24 34.69; 2.33 4.06 34.20; -0.71 3.94 34.91; 4.86 3.96 34.59; 3.31 1.72 34.91; 1.13 6.22 43.38; 7.15 1.37 32.47; 2.54 5.24 45.39; 0.50 1.67 34.66; 6.41 1.87 39.88; 2.82 6.66 37.24; 4.35 1.63 43.86; 1.75 6.37 39.64; 1.63 1.91 39.10; 4.13 5.38 39.13; 6.29 1.74 35.87; 1.02 3.63 43.98"}, "run_times": ["r²SCAN+rVV10 relaxation of the stack in the DFT code (209 atoms): 575 s on 32 vCPUs (AMD EPYC).", "r²SCAN+rVV10 gating of the stack with frozen ions in the DFT code (209 atoms): 725 s on 16 vCPUs (AMD EPYC).", "r²SCAN+rVV10 gating of the stack with relaxed ions in the DFT code (209 atoms): 1,835 s on 32 vCPUs (AMD EPYC)."]}